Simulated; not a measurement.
{"material": "P2₁/m HfS₃(001) on Cmm2 V₂MoO₈(010)", "family": "junctions of semiconductors and insulators", "design": {"substrate": "V2MoO8", "film": "HfS3", "fit": 1}, "method": "One abrupt interface between two stoichiometric slabs in vacuum, at 0 K, with the film strained to the substrate. Indices are on the axes of each space group's standard setting. Each crystal was relaxed beforehand in r²SCAN+rVV10 in VASP. The learned potential PET-MAD ranked its faces and endings, and with D3 chose the arrangement, and but for magnetic metals and some other magnets set the film's thinning and inner displacements and each slab's far face, which DFT holds as they are. r²SCAN+rVV10 in our DFT code (PAW, 480 eV, dipole correction) relaxed up to 6 Å on each side of the interface, and the same atoms of each slab alone, for up to three pairs of endings. The values are those of the pair with the highest work of separation less the cost of its two cuts, which is the potential's less what the bare slabs gain in DFT. Band edges are those of the unstrained bulk crystals in HSE06, plus any spin–orbit shift from r²SCAN in VASP, lined up by the atoms' potentials in each slab's middle, and followed to the interface along any field there.", "check_against_measurements": {"summary": "The valence offsets were compared with published measurements on 103 pairs, whatever face was measured, and the conduction offsets on 40, many of them derived from measured gaps. They were 0.91 and 0.93 eV off (root mean square). Half of the valence offsets were within 0.38 eV, but 19 missed by over 1 eV, and the worst by 3.9 eV. Sorted afterwards, those with a face that is said to be made neutral by a partly filled plane, or with a warning of a field, did no better than predicting no change, and those with a gap of over 6 eV were about 1.2 eV off. The work and the dipole are unchecked. About a fifth of the library was added after this comparison: most of its magnets, ordered alloys and semimetals, every crystal of over 24 atoms, and those with Pr, Nd or a noble gas.", "properties": {"valence offset": {"bar": "missed, with a mean error in a change of 0.92 eV, against a bar of 0.35 and 1.76 for predicting no change", "least_change_taken_as_resolved": "0.95 eV"}, "conduction offset": {"bar": "missed, with a mean error in a change of 0.70 eV, against a bar of 0.35 and 1.42 for predicting no change", "least_change_taken_as_resolved": "0.95 eV"}}}, "known_limit": "Our DFT code often warns that a k-mesh, which is shifted off Γ, lacks the crystal's symmetry. For 107 bulk crystals with that warning, the HSE06 gaps were within 0.1 eV of VASP's. Its effect on the slabs is untested.", "warnings": ["Nothing tests how far the two crystals would react in time, or whether this interface could be grown. Other faces, endings or oxygen contents can give very different values."], "caution": "Some of these results are doubtful; see the notes after them.", "substrate": {"formula": "V2MoO8", "space_group": "Cmm2", "lattice_lengths_A": [3.654, 19.198, 3.999], "face": "(010)", "cells_in_the_ending": 1, "outer_planes_before_relaxing": "O, VO at 0.4 Å, O at 2.1 Å", "on_the_relaxed_bare_face": "each element's outermost atom lies at a depth of 0.0 Å for O, 0.4 Å for V and 4.0 Å for Mo", "hse06_gap_eV": 1.95, "r2scan_rvv10_gap_without_spin_orbit_coupling_eV": 1.01, "spin_orbit_coupling_included": true, "bare_ionisation_energy_eV": 8.06, "bare_electron_affinity_eV": 6.12}, "film": {"formula": "HfS3", "space_group": "P2_1/m", "lattice_lengths_A": [5.096, 3.591, 8.996], "face": "(001)", "cells_in_the_ending": 1, "outer_planes_before_relaxing": "S₂, Hf at 1.6 Å, S at 2.5 Å", "on_the_relaxed_bare_face": "each element's outermost atom lies at a depth of 0.0 Å for S and 1.5 Å for Hf", "note": "The lattice lengths are the unstrained crystal's, and the bare levels the strained film's.", "hse06_gap_eV": 1.94, "r2scan_rvv10_gap_without_spin_orbit_coupling_eV": 1.41, "spin_orbit_coupling_included": true, "bare_ionisation_energy_eV": 6.63, "bare_electron_affinity_eV": 4.69}, "fit": "3 cells of HfS₃(001) on 4 of V₂MoO₈(010), with [010] along [100], in 58.5 Å² and 204 atoms; the film is strained by +4.6% and +1.8% in the plane and −1.4% along its normal", "values": {"valence_offset_eV": 0.69, "conduction_offset_eV": 0.68, "work_of_separation_J_per_m2": 0.34, "shortest_distance_across_A": 3.05, "interface_dipole_eV": -0.74, "alignment": "staggered (type II), with the lower conduction edge in V₂MoO₈ and the higher valence edge in HfS₃"}, "standard_errors": {}, "definitions": {"valence_offset_eV": "The film's valence edge less the substrate's.", "conduction_offset_eV": "The film's conduction edge less the substrate's.", "work_of_separation_J_per_m2": "The energy to part the interface into two relaxed slabs, with the film still strained.", "shortest_distance_across_A": "The shortest distance between an atom of the substrate and one of the film.", "interface_dipole_eV": "How far joining raises the film's levels against the substrate's, from where a common vacuum level puts them."}, "search": ["the learned potential PET-MAD, with D3's dispersion, relaxed 32 placings, and has a work of separation of 0.34 J/m² for this one", "V₂MoO₈ ends, before relaxing and in one cell of its face, in O, VO at 0.4 Å, O at 2.1 Å", "HfS₃ ends, before relaxing and in one cell of its face, in S₂, Hf at 1.6 Å, S at 2.5 Å"], "other_endings": [], "bonding": "shortest distance across 3.05 Å (S–V, the film's atom first); contacts within 1.17 times their covalent radii and 0.7 Å of both atoms' shortest: none", "structure": {"cell_A": [[3.654, 0.0, 0.0], [0.0, 15.997, 0.0], [0.0, 0.0, 67.2]], "symbols": "O V O O Mo O O O O V O O V O O Mo O O O O V O O V O O Mo O O O O V O O V O O Mo O O O O V O O V O O Mo O O O O V O O V O O Mo O O O O V O O V O O Mo O O O O V O O V O O Mo O O O O V O O V O O Mo O O O O V O O V O O Mo O O O O V O O V O O Mo O O O O V O O V O O Mo O O O O V O S S Hf S S Hf S S S S Hf S S Hf S S S S Hf S S Hf S S S S Hf S S Hf S S S S Hf S S Hf S S S S Hf S S Hf S S S S Hf S S Hf S S S S Hf S S Hf S S S S Hf S S Hf S S", "substrate_atoms": 132, "positions_from_the_learned_potential_A": [[1.7, 3.45, 6.98], [0.07, 3.78, 7.39], [3.59, 1.37, 7.15], [3.65, 3.6, 9.12], [3.52, 3.91, 10.99], [3.57, 1.61, 10.99], [1.77, 3.53, 11.0], [3.65, 3.6, 12.86], [0.0, 1.58, 14.58], [0.0, 3.97, 14.59], [1.83, 3.65, 14.99], [0.0, 3.65, 16.57], [1.83, 3.97, 16.97], [1.83, 1.58, 16.98], [1.83, 3.6, 18.7], [1.83, 3.9, 20.58], [1.83, 1.6, 20.58], [0.0, 3.53, 20.58], [1.83, 3.6, 22.46], [1.83, 1.58, 24.18], [1.83, 3.97, 24.19], [0.0, 3.65, 24.59], [1.83, 3.65, 26.17], [3.65, 3.97, 26.57], [0.0, 1.58, 26.58], [0.0, 3.6, 28.3], [3.52, 3.91, 30.17], [3.56, 1.62, 30.16], [1.77, 3.53, 30.17], [3.64, 3.57, 32.05], [0.08, 1.38, 33.97], [3.58, 3.84, 33.76], [1.94, 3.51, 34.21], [1.7, 7.45, 6.98], [0.07, 7.78, 7.39], [3.59, 5.37, 7.15], [3.65, 7.6, 9.12], [3.52, 7.91, 10.99], [3.57, 5.61, 10.99], [1.77, 7.53, 11.0], [3.65, 7.6, 12.86], [0.0, 5.58, 14.58], [0.0, 7.97, 14.59], [1.83, 7.65, 14.99], [0.0, 7.65, 16.57], [1.83, 7.97, 16.97], [1.83, 5.58, 16.98], [1.83, 7.6, 18.7], [1.83, 7.9, 20.58], [1.83, 5.6, 20.58], [0.0, 7.53, 20.58], [1.83, 7.6, 22.46], [1.83, 5.58, 24.18], [1.83, 7.97, 24.19], [0.0, 7.65, 24.59], [1.83, 7.65, 26.17], [3.65, 7.97, 26.57], [0.0, 5.58, 26.58], [0.0, 7.6, 28.3], [3.52, 7.92, 30.16], [3.56, 5.6, 30.18], [1.77, 7.53, 30.17], [3.61, 7.61, 32.04], [0.05, 5.44, 33.88], [3.53, 7.82, 33.77], [1.9, 7.5, 34.21], [1.7, 11.45, 6.98], [0.07, 11.78, 7.39], [3.59, 9.36, 7.15], [3.65, 11.6, 9.12], [3.52, 11.91, 10.99], [3.57, 9.61, 10.99], [1.77, 11.53, 11.0], [3.65, 11.6, 12.86], [0.0, 9.58, 14.58], [0.0, 11.97, 14.59], [1.83, 11.65, 14.99], [0.0, 11.65, 16.57], [1.83, 11.97, 16.97], [1.83, 9.58, 16.98], [1.83, 11.6, 18.7], [1.83, 11.9, 20.58], [1.83, 9.6, 20.58], [0.0, 11.53, 20.58], [1.83, 11.6, 22.46], [1.83, 9.58, 24.18], [1.83, 11.97, 24.19], [0.0, 11.65, 24.59], [1.83, 11.65, 26.17], [3.65, 11.97, 26.57], [0.0, 9.58, 26.58], [0.0, 11.6, 28.3], [3.54, 11.92, 30.17], [3.57, 9.61, 30.17], [1.79, 11.52, 30.18], [0.06, 11.64, 32.05], [3.65, 9.42, 33.95], [0.2, 11.86, 33.78], [1.83, 11.5, 34.16], [1.7, 15.45, 6.98], [0.07, 15.78, 7.39], [3.59, 13.36, 7.15], [3.65, 15.6, 9.12], [3.52, 15.91, 10.99], [3.57, 13.61, 10.99], [1.77, 15.53, 11.0], [3.65, 15.6, 12.86], [0.0, 13.57, 14.58], [0.0, 15.97, 14.59], [1.83, 15.65, 14.99], [0.0, 15.65, 16.57], [1.83, 15.97, 16.97], [1.83, 13.57, 16.98], [1.83, 15.6, 18.7], [1.83, 15.89, 20.58], [1.83, 13.6, 20.58], [0.0, 15.53, 20.58], [1.83, 15.6, 22.46], [1.83, 13.57, 24.18], [1.83, 15.97, 24.19], [0.0, 15.65, 24.59], [1.83, 15.65, 26.17], [3.65, 15.97, 26.57], [0.0, 13.57, 26.58], [0.0, 15.6, 28.3], [3.51, 15.92, 30.16], [3.58, 13.61, 30.15], [1.77, 15.53, 30.16], [0.0, 15.59, 32.02], [0.11, 13.46, 33.97], [3.59, 15.78, 33.76], [1.96, 15.47, 34.16], [1.91, 1.04, 60.21], [1.92, 4.29, 60.22], [0.08, 5.33, 58.68], [0.08, 2.66, 57.83], [1.91, 5.33, 56.86], [1.91, 2.66, 56.01], [0.08, 3.7, 54.48], [0.09, 1.62, 54.47], [1.91, 5.14, 51.43], [1.92, 3.06, 51.43], [0.09, 4.1, 49.9], [0.09, 1.43, 49.04], [1.91, 4.1, 48.07], [1.91, 1.43, 47.21], [0.08, 2.47, 45.69], [0.09, 5.72, 45.67], [1.91, 3.91, 42.64], [1.92, 1.83, 42.64], [0.09, 2.87, 41.11], [0.09, 5.53, 40.26], [1.91, 2.88, 39.3], [1.91, 5.53, 38.43], [0.08, 1.32, 37.02], [0.09, 4.5, 36.9], [1.91, 11.7, 60.21], [1.92, 14.96, 60.22], [0.08, 0.0, 58.68], [0.08, 13.33, 57.83], [1.91, 15.99, 56.86], [1.91, 13.32, 56.01], [0.08, 14.37, 54.48], [0.09, 12.29, 54.47], [1.91, 15.81, 51.43], [1.92, 13.73, 51.43], [0.09, 14.76, 49.9], [0.09, 12.09, 49.04], [1.91, 14.76, 48.07], [1.91, 12.09, 47.21], [0.08, 13.13, 45.69], [0.09, 0.39, 45.67], [1.91, 14.57, 42.64], [1.92, 12.49, 42.64], [0.09, 13.53, 41.11], [0.09, 0.19, 40.27], [1.91, 13.53, 39.27], [1.91, 0.22, 38.44], [0.06, 11.84, 36.84], [0.09, 15.24, 36.85], [1.91, 6.37, 60.21], [1.92, 9.63, 60.22], [0.08, 10.67, 58.68], [0.08, 7.99, 57.83], [1.91, 10.66, 56.86], [1.91, 7.99, 56.01], [0.08, 9.04, 54.48], [0.09, 6.96, 54.47], [1.91, 10.47, 51.43], [1.92, 8.39, 51.43], [0.09, 9.43, 49.9], [0.09, 6.76, 49.04], [1.91, 9.43, 48.07], [1.91, 6.76, 47.21], [0.08, 7.8, 45.69], [0.09, 11.05, 45.67], [1.91, 9.24, 42.64], [1.92, 7.16, 42.64], [0.09, 8.2, 41.11], [0.08, 10.87, 40.26], [1.91, 8.19, 39.29], [1.9, 10.87, 38.43], [0.08, 6.56, 36.91], [0.09, 9.77, 36.99]], "relaxed_positions_A": [[1.7, 3.45, 6.98], [0.07, 3.78, 7.39], [3.59, 1.37, 7.15], [3.65, 3.6, 9.12], [3.52, 3.91, 10.99], [3.57, 1.61, 10.99], [1.77, 3.53, 11.0], [3.65, 3.6, 12.86], [0.0, 1.58, 14.58], [0.0, 3.97, 14.59], [1.83, 3.65, 14.99], [0.0, 3.65, 16.57], [1.83, 3.97, 16.97], [1.83, 1.58, 16.98], [1.83, 3.6, 18.7], [1.83, 3.9, 20.58], [1.83, 1.6, 20.58], [0.0, 3.53, 20.58], [1.83, 3.6, 22.46], [1.83, 1.58, 24.18], [1.83, 3.97, 24.19], [0.0, 3.65, 24.59], [1.83, 3.65, 26.17], [3.65, 3.97, 26.57], [0.0, 1.58, 26.58], [0.0, 3.6, 28.3], [3.44, 3.88, 30.17], [3.48, 1.59, 30.17], [1.71, 3.5, 30.15], [3.65, 3.56, 32.03], [0.09, 1.38, 33.95], [3.58, 3.81, 33.76], [1.95, 3.49, 34.2], [1.7, 7.45, 6.98], [0.07, 7.78, 7.39], [3.59, 5.37, 7.15], [3.65, 7.6, 9.12], [3.52, 7.91, 10.99], [3.57, 5.61, 10.99], [1.77, 7.53, 11.0], [3.65, 7.6, 12.86], [0.0, 5.58, 14.58], [0.0, 7.97, 14.59], [1.83, 7.65, 14.99], [0.0, 7.65, 16.57], [1.83, 7.97, 16.97], [1.83, 5.58, 16.98], [1.83, 7.6, 18.7], [1.83, 7.9, 20.58], [1.83, 5.6, 20.58], [0.0, 7.53, 20.58], [1.83, 7.6, 22.46], [1.83, 5.58, 24.18], [1.83, 7.97, 24.19], [0.0, 7.65, 24.59], [1.83, 7.65, 26.17], [3.65, 7.97, 26.57], [0.0, 5.58, 26.58], [0.0, 7.6, 28.3], [3.43, 7.89, 30.17], [3.48, 5.58, 30.19], [1.71, 7.5, 30.15], [3.62, 7.58, 32.03], [0.06, 5.41, 33.9], [3.54, 7.8, 33.76], [1.91, 7.48, 34.19], [1.7, 11.45, 6.98], [0.07, 11.78, 7.39], [3.59, 9.36, 7.15], [3.65, 11.6, 9.12], [3.52, 11.91, 10.99], [3.57, 9.61, 10.99], [1.77, 11.53, 11.0], [3.65, 11.6, 12.86], [0.0, 9.58, 14.58], [0.0, 11.97, 14.59], [1.83, 11.65, 14.99], [0.0, 11.65, 16.57], [1.83, 11.97, 16.97], [1.83, 9.58, 16.98], [1.83, 11.6, 18.7], [1.83, 11.9, 20.58], [1.83, 9.6, 20.58], [0.0, 11.53, 20.58], [1.83, 11.6, 22.46], [1.83, 9.58, 24.18], [1.83, 11.97, 24.19], [0.0, 11.65, 24.59], [1.83, 11.65, 26.17], [3.65, 11.97, 26.57], [0.0, 9.58, 26.58], [0.0, 11.6, 28.3], [3.46, 11.89, 30.17], [3.49, 9.59, 30.18], [1.73, 11.49, 30.15], [0.04, 11.61, 32.04], [3.66, 9.4, 33.94], [0.19, 11.85, 33.77], [1.83, 11.49, 34.15], [1.7, 15.45, 6.98], [0.07, 15.78, 7.39], [3.59, 13.36, 7.15], [3.65, 15.6, 9.12], [3.52, 15.91, 10.99], [3.57, 13.61, 10.99], [1.77, 15.53, 11.0], [3.65, 15.6, 12.86], [0.0, 13.57, 14.58], [0.0, 15.97, 14.59], [1.83, 15.65, 14.99], [0.0, 15.65, 16.57], [1.83, 15.97, 16.97], [1.83, 13.57, 16.98], [1.83, 15.6, 18.7], [1.83, 15.89, 20.58], [1.83, 13.6, 20.58], [0.0, 15.53, 20.58], [1.83, 15.6, 22.46], [1.83, 13.57, 24.18], [1.83, 15.97, 24.19], [0.0, 15.65, 24.59], [1.83, 15.65, 26.17], [3.65, 15.97, 26.57], [0.0, 13.57, 26.58], [0.0, 15.6, 28.3], [3.44, 15.89, 30.16], [3.5, 13.59, 30.17], [1.72, 15.5, 30.14], [0.01, 15.58, 32.01], [0.11, 13.45, 33.95], [3.59, 15.78, 33.75], [1.96, 15.47, 34.16], [1.92, 1.05, 60.22], [1.93, 4.31, 60.23], [0.09, 5.35, 58.69], [0.09, 2.68, 57.84], [1.92, 5.34, 56.87], [1.92, 2.67, 56.02], [0.09, 3.72, 54.5], [0.1, 1.64, 54.48], [1.92, 5.15, 51.45], [1.93, 3.07, 51.45], [0.09, 4.11, 49.92], [0.1, 1.44, 49.06], [1.92, 4.11, 48.09], [1.92, 1.44, 47.23], [0.09, 2.48, 45.7], [0.1, 5.74, 45.69], [1.92, 3.92, 42.65], [1.93, 1.84, 42.65], [0.09, 2.88, 41.12], [0.1, 5.55, 40.26], [1.92, 2.89, 39.3], [1.93, 5.54, 38.43], [0.1, 1.32, 37.01], [0.1, 4.5, 36.89], [1.92, 11.72, 60.22], [1.93, 14.97, 60.23], [0.09, 0.01, 58.69], [0.09, 13.34, 57.84], [1.92, 16.0, 56.87], [1.92, 13.34, 56.02], [0.09, 14.38, 54.5], [0.1, 12.3, 54.48], [1.92, 15.82, 51.45], [1.93, 13.74, 51.45], [0.09, 14.78, 49.92], [0.1, 12.11, 49.06], [1.92, 14.77, 48.09], [1.92, 12.1, 47.23], [0.09, 13.15, 45.7], [0.1, 0.4, 45.69], [1.92, 14.59, 42.65], [1.93, 12.51, 42.65], [0.09, 13.54, 41.12], [0.1, 0.2, 40.28], [1.92, 13.54, 39.27], [1.93, 0.22, 38.45], [0.07, 11.85, 36.82], [0.11, 15.24, 36.85], [1.92, 6.39, 60.22], [1.93, 9.64, 60.23], [0.09, 10.68, 58.69], [0.09, 8.01, 57.84], [1.92, 10.67, 56.87], [1.92, 8.0, 56.02], [0.09, 9.05, 54.5], [0.1, 6.97, 54.48], [1.92, 10.49, 51.45], [1.93, 8.41, 51.45], [0.09, 9.44, 49.92], [0.1, 6.78, 49.06], [1.92, 9.44, 48.09], [1.92, 6.77, 47.23], [0.09, 7.82, 45.7], [0.1, 11.07, 45.69], [1.92, 9.25, 42.65], [1.93, 7.17, 42.65], [0.09, 8.21, 41.12], [0.09, 10.89, 40.27], [1.92, 8.21, 39.3], [1.91, 10.88, 38.44], [0.1, 6.58, 36.89], [0.09, 9.78, 37.0]], "largest_force_eV_per_A": 0.023}, "notes_on_the_results": {"warnings": ["Alone, the slab of V₂MoO₈ has states deep in its gap, as a face that isn't fully reconstructed does. Its bare levels, the dipole and the work may therefore be far from a real surface's, and so may the line-up where the crystals hardly bond."]}, "run_times": ["structure search with the learned potential PET-MAD and D3 (204 atoms): 403 s on 16 vCPUs (Intel Xeon).", "r²SCAN+rVV10 potentials and edges of a bulk crystal in our DFT code, 2 runs (8 to 11 atoms): 7 to 14 s each on 16 vCPUs (Intel Xeon).", "HSE06 band edges of a bulk crystal in our DFT code, 2 runs (8 to 11 atoms): 13 to 19 s each on 16 vCPUs (Intel Xeon).", "r²SCAN+rVV10 relaxation of a slab in our DFT code, 3 runs (72 to 204 atoms): 136 to 1,769 s each on 16 vCPUs (Intel Xeon).", "r²SCAN+rVV10 single point of a slab in our DFT code, 3 runs (72 to 204 atoms): 64 to 503 s each on 16 vCPUs (Intel Xeon)."]}